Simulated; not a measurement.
{"series": "Local modes of P_Te–v_Te(+1) across hosts", "what_changes": "the host", "about": "These values are gathered from the members' own records, and the series may have further members that aren't given here. A pair of members is compared in the methods that have both. The methods disagree on it if two put it in opposite orders, each by more than any stated margin, and it's otherwise too close to tell if one is within that margin. Signs are counted likewise. A percentage is null where the mean size is within the margin. Agreement between methods doesn't show that they're right.", "quantities": [{"quantity": "the harmonic wavenumber of the highest local vibrational mode of the defect's light atoms and their neighbours, in cm⁻¹", "methods_and_checks": ["Plane-wave PAW DFT in VASP, by finite displacements, in cells of 64 to 224 sites. Each method relaxes the defect itself, on one fixed lattice. A mode counts as local only outside the host's phonon bands, so a defect with none may still vibrate faster than one whose mode lies in a gap between them. Another method's value is for the mode that is highest in r²SCAN, though it may not be that method's own highest. It's r²SCAN's value times their ratio, which may be from a smaller cell or fewer k-points. A small v is a vacancy. For modes of heavier atoms, r²SCAN passed a check against 45 measured lines in semiconductors, with none in an oxide. It found no mode for one. Its harmonic values of the rest were 2.0% off on average and 9% at worst, and its changes between defects in one host were 8% off, with the right sign in 269 of the 270 that were over 3%. HSE06 was about 2% off, and PBEsol and RPBE 3 to 4% too low."], "members": [{"member": "zinc-blende CdTe", "note": "In r²SCAN it lies 111% above the host's phonon bands. The light atom with the largest share is P (87%), which is nearest to Cd at 2.46 Å and Cd at 2.51 Å.", "r²SCAN": 335.0, "HSE06": 337.0, "PBEsol": 324.0, "RPBE": 332.0}, {"member": "zinc-blende ZnTe", "note": "In r²SCAN it lies 86% above the host's phonon bands. The light atom with the largest share is P (79%), which is nearest to Zn at 2.27 Å and Zn at 2.32 Å.", "r²SCAN": 378.0, "HSE06": 381.0, "PBEsol": 369.0, "RPBE": 377.0}], "agreement": {"margin": 10.0, "all methods": {"on_each_member's_sign": {"agree": 2, "disagree": 0}, "on_each_pair's_order": {"agree": 1, "disagree": 0}}, "HSE06 against r²SCAN": {"on_each_member's_sign": {"agree": 2, "disagree": 0}, "on_each_pair's_order": {"agree": 1, "disagree": 0}, "mean_difference": 2.5, "mean_absolute_difference_as_percent_of_the_mean_size": 0.7, "mean_absolute_difference_in_changes_between_members_as_percent_of_their_mean_size": 2.3}, "PBEsol against r²SCAN": {"on_each_member's_sign": {"agree": 2, "disagree": 0}, "on_each_pair's_order": {"agree": 1, "disagree": 0}, "mean_difference": -10.0, "mean_absolute_difference_as_percent_of_the_mean_size": 2.8, "mean_absolute_difference_in_changes_between_members_as_percent_of_their_mean_size": 4.7}, "RPBE against r²SCAN": {"on_each_member's_sign": {"agree": 2, "disagree": 0}, "on_each_pair's_order": {"agree": 1, "disagree": 0}, "mean_difference": -2.0, "mean_absolute_difference_as_percent_of_the_mean_size": 0.6, "mean_absolute_difference_in_changes_between_members_as_percent_of_their_mean_size": 4.7}}}]}